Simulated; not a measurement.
{"series": "Thermal ALD from IrCp(CO)2 and H2", "what_changes": "the film or its face", "about": "These values are gathered from the members' own records, and the series may have further members that aren't given here. A pair of members is compared in the methods that have both. The methods disagree on it if two put it in opposite orders, each by more than any stated margin, and it's otherwise too close to tell if one is within that margin. Signs are counted likewise. A percentage is null where the mean size is within the margin. Agreement between methods doesn't show that they're right.", "quantities": [{"quantity": "the lowest temperature at which the film grows, limited or not, in K", "methods_and_checks": ["Our own mean-field simulations of thermal ALD on one face of the film, every 25 °C from 50 to 650 °C, with rate constants from plane-wave DFT: rev-vdW-DF2's structures and vibrations, and each functional's single points. Doses are 10 Pa of the precursor for 2 s and 100 Pa of each co-reactant for 10 s. optB88-vdW is close kin to rev-vdW-DF2, and RPBE has no dispersion, which can give a molecule a false barrier to landing. The model has only the film's own surface and buries free carbon only where a quantity says so, so it can miss the decomposition that ends a real window. It assumes that by-products never return, so that an uphill cycle can run, that a dose of Si or B limits itself, and that just one layer of a compound film can react in a cycle, and mixes freely. It also assumes that H and a co-reactant's own species don't crowd the precursor's, though in DFT's layers they do. Many windows rest on that, so a note gives rev-vdW-DF2's value with shared crowding where it differs. Each cycle has its own list of steps, whose choice can change a carbon-bearing precursor's growth hundreds of times, and decide whether there is any. A full layer can jam, since a step's products need their whole size in it, which can give a false lack of growth. Growth can be very sensitive to those sizes: making one residue 7% smaller cut one cycle's a hundredfold, and giving fragments that differ only in H their own sizes, in place of one, moved some onsets by over 200 K, in several functionals alike. Growth counts as the film's where it's near its composition, the precursor doesn't go on depositing with its residues, and no one foreign solid stays favoured, with over one atom a nm² of its foreign elements on the face, through all the doses (in unlimited growth, the precursor's) of the last cycle, or of most of the last ones where they swing. One usually is after some dose, so a real film may be impure. Growth doesn't count as self-limited where a longer dose of the precursor, or of a co-reactant with Al or Zn, was found to raise the deposit steeply, to several layers. All four functionals put every checked deposition from a halide, a carbonyl or RuO4 too far uphill, by about half of its enthalpy's mean size, so a lack of growth, or etching, may be false even where they agree. This model missed our pass mark against published processes (70% of each outcome right, and temperatures within 50 K, better than guessing their median and 75% in order). So did an earlier version, whose cases guided its changes. It ran at its own doses, on flat faces, and is fitted to no case, but wasn't built blind to any. Growth counted, self-limited or not, at any temperature that the paper tried, unless one foreign solid stayed favoured. The figures are rev-vdW-DF2's. Its new cases are too few for a pass. Of 6 processes that grew the metal, it grew it in 3, but all of those are just old cases with one more dose. In 6 that grew an oxide or a nitride, it grew no metal, but nothing else either. For 7 precursors, its temperatures of decomposition were a mean 219 K from the published ones (42% of the absolute temperature; +162 K with its sign), or 120 K (23%; +40 K) if their carbon can become graphite, against 85 K for guessing their median. Many of the published ones are only upper bounds, and one is disputed. On the old cases, which are no test of the changes, it grew the metal in 19 of the 24 that did (RPBE in 4, and rev-vdW-DF2 in 2 if every adsorbate crowds every other), and wrongly in 3 of the 11 that didn't. It was off by 78 K (16%; +58 K) in 18 lowest reported temperatures of growth, against 47 K for guessing, and by 267 K (50%; +255 K) in 8 of decomposition, or 126 K (24%; +37 K) with graphite, against 86 K. Temperatures outside 50 to 650 °C count as those ends, and without graphite 9 of the 15 precursors didn't decompose below 650 °C. Most of the processes that grew the metal burn the ligands of Ru, Rh or Ir, and none confirms the model's growth from a chloride, or of a silicide or an aluminide. The model also missed our pass mark on published processes for Co, Cu, Ni, Pt, W and four nitrides, with no silicide or aluminide among them. They were listed beforehand, but the model was then changed after runs on closely related cycles, and a few weren't calculated. In rev-vdW-DF2 it grew the metal in 13 of 15 that did (7 if every adsorbate crowds every other, and 4 in RPBE), though two of those were only a Cu precursor's own decomposition. The count stayed at 13 until more of nitrogen's steps were added, which made it 14, but that came after these results had been seen, so the gain is no test. It grew the metal in just 2 of 12 more that had been set aside as poorer tests. It grew a conducting nitride in 2 of 10 that did, and only from 450 °C. Of 28 that gave an oxide, another nitride or nothing, it wrongly grew the conductor in 11 (4 with that crowding), and nothing in 14. With O₂ or O₃ as the only co-reactant, all 12 processes of Co, Cu, Ni and W really gave oxides, but it gave the metal in 7. It was off by a mean 122 K (23% of the absolute temperature; +89 K with its sign) in 11 lowest reported temperatures of growth, most of all on the nitrides, against 79 K for guessing their median. In 11 temperatures of decomposition, many only bounds and none on Cu or Ni, it was off by 264 K (51%; +264 K), or 135 K (26%; +84 K) with graphite, against 66 K. Those figures count as 650 °C the 2 that didn't grow below that, and the 7 that didn't decompose (1 with graphite)."], "members": [{"member": "Ir(100)", "note": "With shared crowding, 673 K. The cycles already deposit from 523 K in rev-vdW-DF2 (solid C) and 598 K in RPBE (solid C), and only the favouring of that solid keeps this from counting. How much of it would form wasn't calculated. At 350 °C rev-vdW-DF2 favours solid C after IrCp(CO)2, by 1.36 eV an atom. The model keeps such atoms on top, for another dose to remove, so a real film may be less pure, or that solid. As the precursor lands, a ligand already lets go of much of its hold on the metal, so its binding includes that, and its first barriers aren't those of the whole molecule. Whether a search finds such a form is partly chance, and can make similar precursors' binding differ by over 2 eV. The precursor's carbon has no sink in the model's main runs, so any that stays shuts the face, and limits the growth by assumption. A lack of deposition by the precursor alone, or a window's upper end, is therefore no sign that it's stable. In the other limit, if its carbon can also become graphite with no barrier, which may be too easy, the precursor alone first goes on depositing at 250 °C in rev-vdW-DF2. Only bare C atoms and chains become graphite, so any other fragments can jam the face, and delay that by over 100 K. Growth counts as self-limited at 625 to 650 °C in rev-vdW-DF2, but may not be saturated, since at up to 100 K less the deposit rises steeply with a longer dose.", "rev-vdW-DF2": 548.0, "r²SCAN+rVV10": 523.0, "optB88-vdW": 448.0, "RPBE": 923.0}, {"member": "Ir(111)", "note": "None up to 923 K in rev-vdW-DF2. The cycles already deposit from 623 K in rev-vdW-DF2 (solid C), 623 K in optB88-vdW (solid C) and 648 K in RPBE (solid C), and only the favouring of that solid keeps this from counting. How much of it would form wasn't calculated. As the precursor lands, a ligand already lets go of much of its hold on the metal, so its binding includes that, and its first barriers aren't those of the whole molecule. Whether a search finds such a form is partly chance, and can make similar precursors' binding differ by over 2 eV. The precursor's carbon has no sink in the model's main runs, so any that stays shuts the face, and limits the growth by assumption. A lack of deposition by the precursor alone, or a window's upper end, is therefore no sign that it's stable. In the other limit, if its carbon can also become graphite with no barrier, which may be too easy, the precursor alone first goes on depositing at 450 °C in rev-vdW-DF2. Only bare C atoms and chains become graphite, so any other fragments can jam the face, and delay that by over 100 K. At 225 to 275 °C in r²SCAN+rVV10 the cycles don't settle, but swing, and their mean is given. Such swings need the model's uniform layer, and may not be real.", "r²SCAN+rVV10": 498.0, "optB88-vdW": 923.0, "RPBE": 823.0}, {"member": "Ir(211)", "note": "Perhaps lower in optB88-vdW. At 250 °C rev-vdW-DF2 favours solid C after IrCp(CO)2, by 1.55 eV an atom. The model keeps such atoms on top, for another dose to remove, so a real film may be less pure, or that solid. In the model all sites are alike, and each fragment and top has the best place that was found, so on this face every site can act as the step's edge, and the terraces have no paths of their own. As the precursor lands, a ligand already lets go of much of its hold on the metal, so its binding includes that, and its first barriers aren't those of the whole molecule. Whether a search finds such a form is partly chance, and can make similar precursors' binding differ by over 2 eV. The precursor's carbon has no sink in the model's main runs, so any that stays shuts the face, and limits the growth by assumption. A lack of deposition by the precursor alone, or a window's upper end, is therefore no sign that it's stable. In the other limit, if its carbon can also become graphite with no barrier, which may be too easy, the precursor alone first goes on depositing at 425 °C in rev-vdW-DF2. Only bare C atoms and chains become graphite, so any other fragments can jam the face, and delay that by over 100 K. Growth counts as self-limited at 600 to 650 °C in rev-vdW-DF2; 650 °C in r²SCAN+rVV10; 600 to 650 °C in optB88-vdW, but may not be saturated, since at up to 100 K less the deposit rises steeply with a longer dose.", "rev-vdW-DF2": 348.0, "r²SCAN+rVV10": 373.0, "optB88-vdW": 323.0, "RPBE": 373.0}], "agreement": {"margin": 25.0, "all methods but RPBE": {"on_each_member's_sign": {"agree": 3, "disagree": 0}, "on_each_pair's_order": {"agree": 2, "disagree": 0, "too_close_to_tell": 1}}, "all methods": {"on_each_member's_sign": {"agree": 3, "disagree": 0}, "on_each_pair's_order": {"agree": 2, "disagree": 1}}, "optB88-vdW against r²SCAN+rVV10": {"on_each_member's_sign": {"agree": 3, "disagree": 0}, "on_each_pair's_order": {"agree": 2, "disagree": 0, "too_close_to_tell": 1}, "mean_difference": 100.0, "mean_absolute_difference_as_percent_of_the_mean_size": 39.5, "mean_absolute_difference_in_changes_between_members_as_percent_of_their_mean_size": 333.3}, "rev-vdW-DF2 against r²SCAN+rVV10": {"on_each_member's_sign": {"agree": 2, "disagree": 0}, "on_each_pair's_order": {"agree": 1, "disagree": 0}, "mean_difference": 0.0, "mean_absolute_difference_as_percent_of_the_mean_size": 5.6, "mean_absolute_difference_in_changes_between_members_as_percent_of_their_mean_size": 33.3}, "RPBE against r²SCAN+rVV10": {"on_each_member's_sign": {"agree": 3, "disagree": 0}, "on_each_pair's_order": {"agree": 2, "disagree": 0, "too_close_to_tell": 1}, "mean_difference": 242.0, "mean_absolute_difference_as_percent_of_the_mean_size": 52.0, "mean_absolute_difference_in_changes_between_members_as_percent_of_their_mean_size": 266.7}}}, {"quantity": "the lowest temperature at which the precursor by itself goes on depositing its metal, or a carbide, nitride, oxide or phosphide of it, in K", "methods_and_checks": ["Our own mean-field simulations of thermal ALD on one face of the film, every 25 °C from 50 to 650 °C, with rate constants from plane-wave DFT: rev-vdW-DF2's structures and vibrations, and each functional's single points. Doses are 10 Pa of the precursor for 2 s and 100 Pa of each co-reactant for 10 s. optB88-vdW is close kin to rev-vdW-DF2, and RPBE has no dispersion, which can give a molecule a false barrier to landing. The model has only the film's own surface and buries free carbon only where a quantity says so, so it can miss the decomposition that ends a real window. It assumes that by-products never return, so that an uphill cycle can run, that a dose of Si or B limits itself, and that just one layer of a compound film can react in a cycle, and mixes freely. It also assumes that H and a co-reactant's own species don't crowd the precursor's, though in DFT's layers they do. Many windows rest on that, so a note gives rev-vdW-DF2's value with shared crowding where it differs. Each cycle has its own list of steps, whose choice can change a carbon-bearing precursor's growth hundreds of times, and decide whether there is any. A full layer can jam, since a step's products need their whole size in it, which can give a false lack of growth. Growth can be very sensitive to those sizes: making one residue 7% smaller cut one cycle's a hundredfold, and giving fragments that differ only in H their own sizes, in place of one, moved some onsets by over 200 K, in several functionals alike. Growth counts as the film's where it's near its composition, the precursor doesn't go on depositing with its residues, and no one foreign solid stays favoured, with over one atom a nm² of its foreign elements on the face, through all the doses (in unlimited growth, the precursor's) of the last cycle, or of most of the last ones where they swing. One usually is after some dose, so a real film may be impure. Growth doesn't count as self-limited where a longer dose of the precursor, or of a co-reactant with Al or Zn, was found to raise the deposit steeply, to several layers. All four functionals put every checked deposition from a halide, a carbonyl or RuO4 too far uphill, by about half of its enthalpy's mean size, so a lack of growth, or etching, may be false even where they agree. This model missed our pass mark against published processes (70% of each outcome right, and temperatures within 50 K, better than guessing their median and 75% in order). So did an earlier version, whose cases guided its changes. It ran at its own doses, on flat faces, and is fitted to no case, but wasn't built blind to any. Growth counted, self-limited or not, at any temperature that the paper tried, unless one foreign solid stayed favoured. The figures are rev-vdW-DF2's. Its new cases are too few for a pass. Of 6 processes that grew the metal, it grew it in 3, but all of those are just old cases with one more dose. In 6 that grew an oxide or a nitride, it grew no metal, but nothing else either. For 7 precursors, its temperatures of decomposition were a mean 219 K from the published ones (42% of the absolute temperature; +162 K with its sign), or 120 K (23%; +40 K) if their carbon can become graphite, against 85 K for guessing their median. Many of the published ones are only upper bounds, and one is disputed. On the old cases, which are no test of the changes, it grew the metal in 19 of the 24 that did (RPBE in 4, and rev-vdW-DF2 in 2 if every adsorbate crowds every other), and wrongly in 3 of the 11 that didn't. It was off by 78 K (16%; +58 K) in 18 lowest reported temperatures of growth, against 47 K for guessing, and by 267 K (50%; +255 K) in 8 of decomposition, or 126 K (24%; +37 K) with graphite, against 86 K. Temperatures outside 50 to 650 °C count as those ends, and without graphite 9 of the 15 precursors didn't decompose below 650 °C. Most of the processes that grew the metal burn the ligands of Ru, Rh or Ir, and none confirms the model's growth from a chloride, or of a silicide or an aluminide. The model also missed our pass mark on published processes for Co, Cu, Ni, Pt, W and four nitrides, with no silicide or aluminide among them. They were listed beforehand, but the model was then changed after runs on closely related cycles, and a few weren't calculated. In rev-vdW-DF2 it grew the metal in 13 of 15 that did (7 if every adsorbate crowds every other, and 4 in RPBE), though two of those were only a Cu precursor's own decomposition. The count stayed at 13 until more of nitrogen's steps were added, which made it 14, but that came after these results had been seen, so the gain is no test. It grew the metal in just 2 of 12 more that had been set aside as poorer tests. It grew a conducting nitride in 2 of 10 that did, and only from 450 °C. Of 28 that gave an oxide, another nitride or nothing, it wrongly grew the conductor in 11 (4 with that crowding), and nothing in 14. With O₂ or O₃ as the only co-reactant, all 12 processes of Co, Cu, Ni and W really gave oxides, but it gave the metal in 7. It was off by a mean 122 K (23% of the absolute temperature; +89 K with its sign) in 11 lowest reported temperatures of growth, most of all on the nitrides, against 79 K for guessing their median. In 11 temperatures of decomposition, many only bounds and none on Cu or Ni, it was off by 264 K (51%; +264 K), or 135 K (26%; +84 K) with graphite, against 66 K. Those figures count as 650 °C the 2 that didn't grow below that, and the 7 that didn't decompose (1 with graphite)."], "members": [{"member": "Ir(100)", "note": "No temperature can be given in rev-vdW-DF2 and RPBE. With shared crowding, 798 K. As the precursor lands, a ligand already lets go of much of its hold on the metal, so its binding includes that, and its first barriers aren't those of the whole molecule. Whether a search finds such a form is partly chance, and can make similar precursors' binding differ by over 2 eV. The precursor's carbon has no sink in the model's main runs, so any that stays shuts the face, and limits the growth by assumption. A lack of deposition by the precursor alone, or a window's upper end, is therefore no sign that it's stable. In the other limit, if its carbon can also become graphite with no barrier, which may be too easy, the precursor alone first goes on depositing at 250 °C in rev-vdW-DF2. Only bare C atoms and chains become graphite, so any other fragments can jam the face, and delay that by over 100 K.", "r²SCAN+rVV10": 848.0, "optB88-vdW": 773.0}, {"member": "Ir(111)", "note": "No temperature can be given in rev-vdW-DF2, r²SCAN+rVV10, optB88-vdW and RPBE. As the precursor lands, a ligand already lets go of much of its hold on the metal, so its binding includes that, and its first barriers aren't those of the whole molecule. Whether a search finds such a form is partly chance, and can make similar precursors' binding differ by over 2 eV. The precursor's carbon has no sink in the model's main runs, so any that stays shuts the face, and limits the growth by assumption. A lack of deposition by the precursor alone, or a window's upper end, is therefore no sign that it's stable. In the other limit, if its carbon can also become graphite with no barrier, which may be too easy, the precursor alone first goes on depositing at 450 °C in rev-vdW-DF2. Only bare C atoms and chains become graphite, so any other fragments can jam the face, and delay that by over 100 K."}, {"member": "Ir(211)", "note": "No temperature can be given in rev-vdW-DF2, r²SCAN+rVV10 and RPBE. In the model all sites are alike, and each fragment and top has the best place that was found, so on this face every site can act as the step's edge, and the terraces have no paths of their own. As the precursor lands, a ligand already lets go of much of its hold on the metal, so its binding includes that, and its first barriers aren't those of the whole molecule. Whether a search finds such a form is partly chance, and can make similar precursors' binding differ by over 2 eV. The precursor's carbon has no sink in the model's main runs, so any that stays shuts the face, and limits the growth by assumption. A lack of deposition by the precursor alone, or a window's upper end, is therefore no sign that it's stable. In the other limit, if its carbon can also become graphite with no barrier, which may be too easy, the precursor alone first goes on depositing at 425 °C in rev-vdW-DF2. Only bare C atoms and chains become graphite, so any other fragments can jam the face, and delay that by over 100 K.", "optB88-vdW": 773.0}]}, {"quantity": "the lowest temperature at which one dose of the precursor by itself leaves a C atom a nm² in broken ligands, in K", "methods_and_checks": ["Our own mean-field simulations of thermal ALD on one face of the film, every 25 °C from 50 to 650 °C, with rate constants from plane-wave DFT: rev-vdW-DF2's structures and vibrations, and each functional's single points. Doses are 10 Pa of the precursor for 2 s and 100 Pa of each co-reactant for 10 s. optB88-vdW is close kin to rev-vdW-DF2, and RPBE has no dispersion, which can give a molecule a false barrier to landing. The model has only the film's own surface and buries free carbon only where a quantity says so, so it can miss the decomposition that ends a real window. It assumes that by-products never return, so that an uphill cycle can run, that a dose of Si or B limits itself, and that just one layer of a compound film can react in a cycle, and mixes freely. It also assumes that H and a co-reactant's own species don't crowd the precursor's, though in DFT's layers they do. Many windows rest on that, so a note gives rev-vdW-DF2's value with shared crowding where it differs. Each cycle has its own list of steps, whose choice can change a carbon-bearing precursor's growth hundreds of times, and decide whether there is any. A full layer can jam, since a step's products need their whole size in it, which can give a false lack of growth. Growth can be very sensitive to those sizes: making one residue 7% smaller cut one cycle's a hundredfold, and giving fragments that differ only in H their own sizes, in place of one, moved some onsets by over 200 K, in several functionals alike. Growth counts as the film's where it's near its composition, the precursor doesn't go on depositing with its residues, and no one foreign solid stays favoured, with over one atom a nm² of its foreign elements on the face, through all the doses (in unlimited growth, the precursor's) of the last cycle, or of most of the last ones where they swing. One usually is after some dose, so a real film may be impure. Growth doesn't count as self-limited where a longer dose of the precursor, or of a co-reactant with Al or Zn, was found to raise the deposit steeply, to several layers. All four functionals put every checked deposition from a halide, a carbonyl or RuO4 too far uphill, by about half of its enthalpy's mean size, so a lack of growth, or etching, may be false even where they agree. This model missed our pass mark against published processes (70% of each outcome right, and temperatures within 50 K, better than guessing their median and 75% in order). So did an earlier version, whose cases guided its changes. It ran at its own doses, on flat faces, and is fitted to no case, but wasn't built blind to any. Growth counted, self-limited or not, at any temperature that the paper tried, unless one foreign solid stayed favoured. The figures are rev-vdW-DF2's. Its new cases are too few for a pass. Of 6 processes that grew the metal, it grew it in 3, but all of those are just old cases with one more dose. In 6 that grew an oxide or a nitride, it grew no metal, but nothing else either. For 7 precursors, its temperatures of decomposition were a mean 219 K from the published ones (42% of the absolute temperature; +162 K with its sign), or 120 K (23%; +40 K) if their carbon can become graphite, against 85 K for guessing their median. Many of the published ones are only upper bounds, and one is disputed. On the old cases, which are no test of the changes, it grew the metal in 19 of the 24 that did (RPBE in 4, and rev-vdW-DF2 in 2 if every adsorbate crowds every other), and wrongly in 3 of the 11 that didn't. It was off by 78 K (16%; +58 K) in 18 lowest reported temperatures of growth, against 47 K for guessing, and by 267 K (50%; +255 K) in 8 of decomposition, or 126 K (24%; +37 K) with graphite, against 86 K. Temperatures outside 50 to 650 °C count as those ends, and without graphite 9 of the 15 precursors didn't decompose below 650 °C. Most of the processes that grew the metal burn the ligands of Ru, Rh or Ir, and none confirms the model's growth from a chloride, or of a silicide or an aluminide. The model also missed our pass mark on published processes for Co, Cu, Ni, Pt, W and four nitrides, with no silicide or aluminide among them. They were listed beforehand, but the model was then changed after runs on closely related cycles, and a few weren't calculated. In rev-vdW-DF2 it grew the metal in 13 of 15 that did (7 if every adsorbate crowds every other, and 4 in RPBE), though two of those were only a Cu precursor's own decomposition. The count stayed at 13 until more of nitrogen's steps were added, which made it 14, but that came after these results had been seen, so the gain is no test. It grew the metal in just 2 of 12 more that had been set aside as poorer tests. It grew a conducting nitride in 2 of 10 that did, and only from 450 °C. Of 28 that gave an oxide, another nitride or nothing, it wrongly grew the conductor in 11 (4 with that crowding), and nothing in 14. With O₂ or O₃ as the only co-reactant, all 12 processes of Co, Cu, Ni and W really gave oxides, but it gave the metal in 7. It was off by a mean 122 K (23% of the absolute temperature; +89 K with its sign) in 11 lowest reported temperatures of growth, most of all on the nitrides, against 79 K for guessing their median. In 11 temperatures of decomposition, many only bounds and none on Cu or Ni, it was off by 264 K (51%; +264 K), or 135 K (26%; +84 K) with graphite, against 66 K. Those figures count as 650 °C the 2 that didn't grow below that, and the 7 that didn't decompose (1 with graphite)."], "members": [{"member": "Ir(100)", "note": "Perhaps lower in rev-vdW-DF2, r²SCAN+rVV10 and optB88-vdW. As the precursor lands, a ligand already lets go of much of its hold on the metal, so its binding includes that, and its first barriers aren't those of the whole molecule. Whether a search finds such a form is partly chance, and can make similar precursors' binding differ by over 2 eV. The precursor's carbon has no sink in the model's main runs, so any that stays shuts the face, and limits the growth by assumption. A lack of deposition by the precursor alone, or a window's upper end, is therefore no sign that it's stable. In the other limit, if its carbon can also become graphite with no barrier, which may be too easy, the precursor alone first goes on depositing at 250 °C in rev-vdW-DF2. Only bare C atoms and chains become graphite, so any other fragments can jam the face, and delay that by over 100 K.", "rev-vdW-DF2": 323.0, "r²SCAN+rVV10": 323.0, "optB88-vdW": 323.0, "RPBE": 623.0}, {"member": "Ir(111)", "note": "Perhaps lower in rev-vdW-DF2, r²SCAN+rVV10 and optB88-vdW. With shared crowding, 373 K. As the precursor lands, a ligand already lets go of much of its hold on the metal, so its binding includes that, and its first barriers aren't those of the whole molecule. Whether a search finds such a form is partly chance, and can make similar precursors' binding differ by over 2 eV. The precursor's carbon has no sink in the model's main runs, so any that stays shuts the face, and limits the growth by assumption. A lack of deposition by the precursor alone, or a window's upper end, is therefore no sign that it's stable. In the other limit, if its carbon can also become graphite with no barrier, which may be too easy, the precursor alone first goes on depositing at 450 °C in rev-vdW-DF2. Only bare C atoms and chains become graphite, so any other fragments can jam the face, and delay that by over 100 K.", "rev-vdW-DF2": 323.0, "r²SCAN+rVV10": 323.0, "optB88-vdW": 323.0, "RPBE": 598.0}, {"member": "Ir(211)", "note": "Perhaps lower in rev-vdW-DF2, r²SCAN+rVV10, optB88-vdW and RPBE. In the model all sites are alike, and each fragment and top has the best place that was found, so on this face every site can act as the step's edge, and the terraces have no paths of their own. As the precursor lands, a ligand already lets go of much of its hold on the metal, so its binding includes that, and its first barriers aren't those of the whole molecule. Whether a search finds such a form is partly chance, and can make similar precursors' binding differ by over 2 eV. The precursor's carbon has no sink in the model's main runs, so any that stays shuts the face, and limits the growth by assumption. A lack of deposition by the precursor alone, or a window's upper end, is therefore no sign that it's stable. In the other limit, if its carbon can also become graphite with no barrier, which may be too easy, the precursor alone first goes on depositing at 425 °C in rev-vdW-DF2. Only bare C atoms and chains become graphite, so any other fragments can jam the face, and delay that by over 100 K.", "rev-vdW-DF2": 323.0, "r²SCAN+rVV10": 323.0, "optB88-vdW": 323.0, "RPBE": 323.0}], "agreement": {"margin": 25.0, "all methods but RPBE": {"on_each_member's_sign": {"agree": 3, "disagree": 0}, "on_each_pair's_order": {"agree": 0, "disagree": 0, "too_close_to_tell": 3}}, "all methods": {"on_each_member's_sign": {"agree": 3, "disagree": 0}, "on_each_pair's_order": {"agree": 0, "disagree": 0, "too_close_to_tell": 3}}, "r²SCAN+rVV10 against rev-vdW-DF2": {"on_each_member's_sign": {"agree": 3, "disagree": 0}, "on_each_pair's_order": {"agree": 0, "disagree": 0, "too_close_to_tell": 3}, "mean_difference": 0.0, "mean_absolute_difference_as_percent_of_the_mean_size": 0.0, "mean_absolute_difference_in_changes_between_members_as_percent_of_their_mean_size": null}, "optB88-vdW against rev-vdW-DF2": {"on_each_member's_sign": {"agree": 3, "disagree": 0}, "on_each_pair's_order": {"agree": 0, "disagree": 0, "too_close_to_tell": 3}, "mean_difference": 0.0, "mean_absolute_difference_as_percent_of_the_mean_size": 0.0, "mean_absolute_difference_in_changes_between_members_as_percent_of_their_mean_size": null}, "RPBE against rev-vdW-DF2": {"on_each_member's_sign": {"agree": 3, "disagree": 0}, "on_each_pair's_order": {"agree": 0, "disagree": 0, "too_close_to_tell": 3}, "mean_difference": 192.0, "mean_absolute_difference_as_percent_of_the_mean_size": 59.3, "mean_absolute_difference_in_changes_between_members_as_percent_of_their_mean_size": null}}}, {"quantity": "the lowest temperature at which the precursor by itself goes on depositing if its carbon can also become graphite with no barrier, in K", "methods_and_checks": ["Our own mean-field simulations of thermal ALD on one face of the film, every 25 °C from 50 to 650 °C, with rate constants from plane-wave DFT: rev-vdW-DF2's structures and vibrations, and each functional's single points. Doses are 10 Pa of the precursor for 2 s and 100 Pa of each co-reactant for 10 s. optB88-vdW is close kin to rev-vdW-DF2, and RPBE has no dispersion, which can give a molecule a false barrier to landing. The model has only the film's own surface and buries free carbon only where a quantity says so, so it can miss the decomposition that ends a real window. It assumes that by-products never return, so that an uphill cycle can run, that a dose of Si or B limits itself, and that just one layer of a compound film can react in a cycle, and mixes freely. It also assumes that H and a co-reactant's own species don't crowd the precursor's, though in DFT's layers they do. Many windows rest on that, so a note gives rev-vdW-DF2's value with shared crowding where it differs. Each cycle has its own list of steps, whose choice can change a carbon-bearing precursor's growth hundreds of times, and decide whether there is any. A full layer can jam, since a step's products need their whole size in it, which can give a false lack of growth. Growth can be very sensitive to those sizes: making one residue 7% smaller cut one cycle's a hundredfold, and giving fragments that differ only in H their own sizes, in place of one, moved some onsets by over 200 K, in several functionals alike. Growth counts as the film's where it's near its composition, the precursor doesn't go on depositing with its residues, and no one foreign solid stays favoured, with over one atom a nm² of its foreign elements on the face, through all the doses (in unlimited growth, the precursor's) of the last cycle, or of most of the last ones where they swing. One usually is after some dose, so a real film may be impure. Growth doesn't count as self-limited where a longer dose of the precursor, or of a co-reactant with Al or Zn, was found to raise the deposit steeply, to several layers. All four functionals put every checked deposition from a halide, a carbonyl or RuO4 too far uphill, by about half of its enthalpy's mean size, so a lack of growth, or etching, may be false even where they agree. This model missed our pass mark against published processes (70% of each outcome right, and temperatures within 50 K, better than guessing their median and 75% in order). So did an earlier version, whose cases guided its changes. It ran at its own doses, on flat faces, and is fitted to no case, but wasn't built blind to any. Growth counted, self-limited or not, at any temperature that the paper tried, unless one foreign solid stayed favoured. The figures are rev-vdW-DF2's. Its new cases are too few for a pass. Of 6 processes that grew the metal, it grew it in 3, but all of those are just old cases with one more dose. In 6 that grew an oxide or a nitride, it grew no metal, but nothing else either. For 7 precursors, its temperatures of decomposition were a mean 219 K from the published ones (42% of the absolute temperature; +162 K with its sign), or 120 K (23%; +40 K) if their carbon can become graphite, against 85 K for guessing their median. Many of the published ones are only upper bounds, and one is disputed. On the old cases, which are no test of the changes, it grew the metal in 19 of the 24 that did (RPBE in 4, and rev-vdW-DF2 in 2 if every adsorbate crowds every other), and wrongly in 3 of the 11 that didn't. It was off by 78 K (16%; +58 K) in 18 lowest reported temperatures of growth, against 47 K for guessing, and by 267 K (50%; +255 K) in 8 of decomposition, or 126 K (24%; +37 K) with graphite, against 86 K. Temperatures outside 50 to 650 °C count as those ends, and without graphite 9 of the 15 precursors didn't decompose below 650 °C. Most of the processes that grew the metal burn the ligands of Ru, Rh or Ir, and none confirms the model's growth from a chloride, or of a silicide or an aluminide. The model also missed our pass mark on published processes for Co, Cu, Ni, Pt, W and four nitrides, with no silicide or aluminide among them. They were listed beforehand, but the model was then changed after runs on closely related cycles, and a few weren't calculated. In rev-vdW-DF2 it grew the metal in 13 of 15 that did (7 if every adsorbate crowds every other, and 4 in RPBE), though two of those were only a Cu precursor's own decomposition. The count stayed at 13 until more of nitrogen's steps were added, which made it 14, but that came after these results had been seen, so the gain is no test. It grew the metal in just 2 of 12 more that had been set aside as poorer tests. It grew a conducting nitride in 2 of 10 that did, and only from 450 °C. Of 28 that gave an oxide, another nitride or nothing, it wrongly grew the conductor in 11 (4 with that crowding), and nothing in 14. With O₂ or O₃ as the only co-reactant, all 12 processes of Co, Cu, Ni and W really gave oxides, but it gave the metal in 7. It was off by a mean 122 K (23% of the absolute temperature; +89 K with its sign) in 11 lowest reported temperatures of growth, most of all on the nitrides, against 79 K for guessing their median. In 11 temperatures of decomposition, many only bounds and none on Cu or Ni, it was off by 264 K (51%; +264 K), or 135 K (26%; +84 K) with graphite, against 66 K. Those figures count as 650 °C the 2 that didn't grow below that, and the 7 that didn't decompose (1 with graphite)."], "members": [{"member": "Ir(100)", "note": "With shared crowding, 573 K. As the precursor lands, a ligand already lets go of much of its hold on the metal, so its binding includes that, and its first barriers aren't those of the whole molecule. Whether a search finds such a form is partly chance, and can make similar precursors' binding differ by over 2 eV. The precursor's carbon has no sink in the model's main runs, so any that stays shuts the face, and limits the growth by assumption. A lack of deposition by the precursor alone, or a window's upper end, is therefore no sign that it's stable. In the other limit, if its carbon can also become graphite with no barrier, which may be too easy, the precursor alone first goes on depositing at 250 °C in rev-vdW-DF2. Only bare C atoms and chains become graphite, so any other fragments can jam the face, and delay that by over 100 K.", "rev-vdW-DF2": 523.0, "r²SCAN+rVV10": 523.0, "optB88-vdW": 623.0, "RPBE": 598.0}, {"member": "Ir(111)", "note": "As the precursor lands, a ligand already lets go of much of its hold on the metal, so its binding includes that, and its first barriers aren't those of the whole molecule. Whether a search finds such a form is partly chance, and can make similar precursors' binding differ by over 2 eV. The precursor's carbon has no sink in the model's main runs, so any that stays shuts the face, and limits the growth by assumption. A lack of deposition by the precursor alone, or a window's upper end, is therefore no sign that it's stable. In the other limit, if its carbon can also become graphite with no barrier, which may be too easy, the precursor alone first goes on depositing at 450 °C in rev-vdW-DF2. Only bare C atoms and chains become graphite, so any other fragments can jam the face, and delay that by over 100 K.", "rev-vdW-DF2": 723.0, "r²SCAN+rVV10": 748.0, "optB88-vdW": 723.0, "RPBE": 673.0}, {"member": "Ir(211)", "note": "In the model all sites are alike, and each fragment and top has the best place that was found, so on this face every site can act as the step's edge, and the terraces have no paths of their own. As the precursor lands, a ligand already lets go of much of its hold on the metal, so its binding includes that, and its first barriers aren't those of the whole molecule. Whether a search finds such a form is partly chance, and can make similar precursors' binding differ by over 2 eV. The precursor's carbon has no sink in the model's main runs, so any that stays shuts the face, and limits the growth by assumption. A lack of deposition by the precursor alone, or a window's upper end, is therefore no sign that it's stable. In the other limit, if its carbon can also become graphite with no barrier, which may be too easy, the precursor alone first goes on depositing at 425 °C in rev-vdW-DF2. Only bare C atoms and chains become graphite, so any other fragments can jam the face, and delay that by over 100 K.", "rev-vdW-DF2": 698.0, "r²SCAN+rVV10": 698.0, "optB88-vdW": 698.0, "RPBE": 648.0}], "agreement": {"margin": 25.0, "all methods but RPBE": {"on_each_member's_sign": {"agree": 3, "disagree": 0}, "on_each_pair's_order": {"agree": 2, "disagree": 0, "too_close_to_tell": 1}}, "all methods": {"on_each_member's_sign": {"agree": 3, "disagree": 0}, "on_each_pair's_order": {"agree": 2, "disagree": 0, "too_close_to_tell": 1}}, "r²SCAN+rVV10 against rev-vdW-DF2": {"on_each_member's_sign": {"agree": 3, "disagree": 0}, "on_each_pair's_order": {"agree": 2, "disagree": 0, "too_close_to_tell": 1}, "mean_difference": 8.33, "mean_absolute_difference_as_percent_of_the_mean_size": 1.3, "mean_absolute_difference_in_changes_between_members_as_percent_of_their_mean_size": 12.5}, "optB88-vdW against rev-vdW-DF2": {"on_each_member's_sign": {"agree": 3, "disagree": 0}, "on_each_pair's_order": {"agree": 2, "disagree": 0, "too_close_to_tell": 1}, "mean_difference": 33.3, "mean_absolute_difference_as_percent_of_the_mean_size": 5.1, "mean_absolute_difference_in_changes_between_members_as_percent_of_their_mean_size": 50.0}, "RPBE against rev-vdW-DF2": {"on_each_member's_sign": {"agree": 3, "disagree": 0}, "on_each_pair's_order": {"agree": 2, "disagree": 0, "too_close_to_tell": 1}, "mean_difference": -8.33, "mean_absolute_difference_as_percent_of_the_mean_size": 9.0, "mean_absolute_difference_in_changes_between_members_as_percent_of_their_mean_size": 62.5}}}, {"quantity": "the width of the film's window of self-limited growth up to 400 °C, in K (25 for each temperature in it)", "methods_and_checks": ["Our own mean-field simulations of thermal ALD on one face of the film, every 25 °C from 50 to 650 °C, with rate constants from plane-wave DFT: rev-vdW-DF2's structures and vibrations, and each functional's single points. Doses are 10 Pa of the precursor for 2 s and 100 Pa of each co-reactant for 10 s. optB88-vdW is close kin to rev-vdW-DF2, and RPBE has no dispersion, which can give a molecule a false barrier to landing. The model has only the film's own surface and buries free carbon only where a quantity says so, so it can miss the decomposition that ends a real window. It assumes that by-products never return, so that an uphill cycle can run, that a dose of Si or B limits itself, and that just one layer of a compound film can react in a cycle, and mixes freely. It also assumes that H and a co-reactant's own species don't crowd the precursor's, though in DFT's layers they do. Many windows rest on that, so a note gives rev-vdW-DF2's value with shared crowding where it differs. Each cycle has its own list of steps, whose choice can change a carbon-bearing precursor's growth hundreds of times, and decide whether there is any. A full layer can jam, since a step's products need their whole size in it, which can give a false lack of growth. Growth can be very sensitive to those sizes: making one residue 7% smaller cut one cycle's a hundredfold, and giving fragments that differ only in H their own sizes, in place of one, moved some onsets by over 200 K, in several functionals alike. Growth counts as the film's where it's near its composition, the precursor doesn't go on depositing with its residues, and no one foreign solid stays favoured, with over one atom a nm² of its foreign elements on the face, through all the doses (in unlimited growth, the precursor's) of the last cycle, or of most of the last ones where they swing. One usually is after some dose, so a real film may be impure. Growth doesn't count as self-limited where a longer dose of the precursor, or of a co-reactant with Al or Zn, was found to raise the deposit steeply, to several layers. All four functionals put every checked deposition from a halide, a carbonyl or RuO4 too far uphill, by about half of its enthalpy's mean size, so a lack of growth, or etching, may be false even where they agree. This model missed our pass mark against published processes (70% of each outcome right, and temperatures within 50 K, better than guessing their median and 75% in order). So did an earlier version, whose cases guided its changes. It ran at its own doses, on flat faces, and is fitted to no case, but wasn't built blind to any. Growth counted, self-limited or not, at any temperature that the paper tried, unless one foreign solid stayed favoured. The figures are rev-vdW-DF2's. Its new cases are too few for a pass. Of 6 processes that grew the metal, it grew it in 3, but all of those are just old cases with one more dose. In 6 that grew an oxide or a nitride, it grew no metal, but nothing else either. For 7 precursors, its temperatures of decomposition were a mean 219 K from the published ones (42% of the absolute temperature; +162 K with its sign), or 120 K (23%; +40 K) if their carbon can become graphite, against 85 K for guessing their median. Many of the published ones are only upper bounds, and one is disputed. On the old cases, which are no test of the changes, it grew the metal in 19 of the 24 that did (RPBE in 4, and rev-vdW-DF2 in 2 if every adsorbate crowds every other), and wrongly in 3 of the 11 that didn't. It was off by 78 K (16%; +58 K) in 18 lowest reported temperatures of growth, against 47 K for guessing, and by 267 K (50%; +255 K) in 8 of decomposition, or 126 K (24%; +37 K) with graphite, against 86 K. Temperatures outside 50 to 650 °C count as those ends, and without graphite 9 of the 15 precursors didn't decompose below 650 °C. Most of the processes that grew the metal burn the ligands of Ru, Rh or Ir, and none confirms the model's growth from a chloride, or of a silicide or an aluminide. The model also missed our pass mark on published processes for Co, Cu, Ni, Pt, W and four nitrides, with no silicide or aluminide among them. They were listed beforehand, but the model was then changed after runs on closely related cycles, and a few weren't calculated. In rev-vdW-DF2 it grew the metal in 13 of 15 that did (7 if every adsorbate crowds every other, and 4 in RPBE), though two of those were only a Cu precursor's own decomposition. The count stayed at 13 until more of nitrogen's steps were added, which made it 14, but that came after these results had been seen, so the gain is no test. It grew the metal in just 2 of 12 more that had been set aside as poorer tests. It grew a conducting nitride in 2 of 10 that did, and only from 450 °C. Of 28 that gave an oxide, another nitride or nothing, it wrongly grew the conductor in 11 (4 with that crowding), and nothing in 14. With O₂ or O₃ as the only co-reactant, all 12 processes of Co, Cu, Ni and W really gave oxides, but it gave the metal in 7. It was off by a mean 122 K (23% of the absolute temperature; +89 K with its sign) in 11 lowest reported temperatures of growth, most of all on the nitrides, against 79 K for guessing their median. In 11 temperatures of decomposition, many only bounds and none on Cu or Ni, it was off by 264 K (51%; +264 K), or 135 K (26%; +84 K) with graphite, against 66 K. Those figures count as 650 °C the 2 that didn't grow below that, and the 7 that didn't decompose (1 with graphite)."], "members": [{"member": "Ir(100)", "note": "With shared crowding, 25 K. The precursor's own deposition leaves 0 K of rev-vdW-DF2's window if its carbon can also become graphite with no barrier. At 350 °C rev-vdW-DF2 favours solid C after IrCp(CO)2, by 1.36 eV an atom. The model keeps such atoms on top, for another dose to remove, so a real film may be less pure, or that solid. As the precursor lands, a ligand already lets go of much of its hold on the metal, so its binding includes that, and its first barriers aren't those of the whole molecule. Whether a search finds such a form is partly chance, and can make similar precursors' binding differ by over 2 eV. The precursor's carbon has no sink in the model's main runs, so any that stays shuts the face, and limits the growth by assumption. A lack of deposition by the precursor alone, or a window's upper end, is therefore no sign that it's stable. In the other limit, if its carbon can also become graphite with no barrier, which may be too easy, the precursor alone first goes on depositing at 250 °C in rev-vdW-DF2. Only bare C atoms and chains become graphite, so any other fragments can jam the face, and delay that by over 100 K. Growth counts as self-limited at 625 to 650 °C in rev-vdW-DF2, but may not be saturated, since at up to 100 K less the deposit rises steeply with a longer dose.", "rev-vdW-DF2": 150.0, "r²SCAN+rVV10": 175.0, "optB88-vdW": 150.0, "RPBE": 0.0}, {"member": "Ir(111)", "note": "As the precursor lands, a ligand already lets go of much of its hold on the metal, so its binding includes that, and its first barriers aren't those of the whole molecule. Whether a search finds such a form is partly chance, and can make similar precursors' binding differ by over 2 eV. The precursor's carbon has no sink in the model's main runs, so any that stays shuts the face, and limits the growth by assumption. A lack of deposition by the precursor alone, or a window's upper end, is therefore no sign that it's stable. In the other limit, if its carbon can also become graphite with no barrier, which may be too easy, the precursor alone first goes on depositing at 450 °C in rev-vdW-DF2. Only bare C atoms and chains become graphite, so any other fragments can jam the face, and delay that by over 100 K. At 225 to 275 °C in r²SCAN+rVV10 the cycles don't settle, but swing, and their mean is given. Such swings need the model's uniform layer, and may not be real.", "rev-vdW-DF2": 0.0, "r²SCAN+rVV10": 150.0, "optB88-vdW": 0.0, "RPBE": 0.0}, {"member": "Ir(211)", "note": "With shared crowding, 125 K. At 250 °C rev-vdW-DF2 favours solid C after IrCp(CO)2, by 1.55 eV an atom. The model keeps such atoms on top, for another dose to remove, so a real film may be less pure, or that solid. In the model all sites are alike, and each fragment and top has the best place that was found, so on this face every site can act as the step's edge, and the terraces have no paths of their own. As the precursor lands, a ligand already lets go of much of its hold on the metal, so its binding includes that, and its first barriers aren't those of the whole molecule. Whether a search finds such a form is partly chance, and can make similar precursors' binding differ by over 2 eV. The precursor's carbon has no sink in the model's main runs, so any that stays shuts the face, and limits the growth by assumption. A lack of deposition by the precursor alone, or a window's upper end, is therefore no sign that it's stable. In the other limit, if its carbon can also become graphite with no barrier, which may be too easy, the precursor alone first goes on depositing at 425 °C in rev-vdW-DF2. Only bare C atoms and chains become graphite, so any other fragments can jam the face, and delay that by over 100 K. Growth counts as self-limited at 600 to 650 °C in rev-vdW-DF2; 650 °C in r²SCAN+rVV10; 600 to 650 °C in optB88-vdW, but may not be saturated, since at up to 100 K less the deposit rises steeply with a longer dose.", "rev-vdW-DF2": 350.0, "r²SCAN+rVV10": 275.0, "optB88-vdW": 375.0, "RPBE": 300.0}], "agreement": {"margin": 25.0, "all methods but RPBE": {"on_each_member's_sign": {"agree": 2, "disagree": 0, "too_close_to_tell": 1}, "on_each_pair's_order": {"agree": 2, "disagree": 0, "too_close_to_tell": 1}}, "all methods": {"on_each_member's_sign": {"agree": 1, "disagree": 0, "too_close_to_tell": 2}, "on_each_pair's_order": {"agree": 2, "disagree": 0, "too_close_to_tell": 1}}, "r²SCAN+rVV10 against rev-vdW-DF2": {"on_each_member's_sign": {"agree": 2, "disagree": 0, "too_close_to_tell": 1}, "on_each_pair's_order": {"agree": 2, "disagree": 0, "too_close_to_tell": 1}, "mean_difference": 33.3, "mean_absolute_difference_as_percent_of_the_mean_size": 50.0, "mean_absolute_difference_in_changes_between_members_as_percent_of_their_mean_size": 64.3}, "optB88-vdW against rev-vdW-DF2": {"on_each_member's_sign": {"agree": 2, "disagree": 0, "too_close_to_tell": 1}, "on_each_pair's_order": {"agree": 3, "disagree": 0}, "mean_difference": 8.33, "mean_absolute_difference_as_percent_of_the_mean_size": 5.0, "mean_absolute_difference_in_changes_between_members_as_percent_of_their_mean_size": 7.1}, "RPBE against rev-vdW-DF2": {"on_each_member's_sign": {"agree": 1, "disagree": 0, "too_close_to_tell": 2}, "on_each_pair's_order": {"agree": 2, "disagree": 0, "too_close_to_tell": 1}, "mean_difference": -66.7, "mean_absolute_difference_as_percent_of_the_mean_size": 40.0, "mean_absolute_difference_in_changes_between_members_as_percent_of_their_mean_size": 42.9}}}]}